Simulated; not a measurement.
{"series": "Thermal ALD on CoSi₂(111) with Si2H6", "what_changes": "the metal's precursor", "about": "These values are gathered from the members' own records, and the series may have further members that aren't given here. A pair of members is compared in the methods that have both. The methods disagree on it if two put it in opposite orders, each by more than any stated margin, and it's otherwise too close to tell if one is within that margin. Signs are counted likewise. A percentage is null where the mean size is within the margin. Agreement between methods doesn't show that they're right.", "quantities": [{"quantity": "the lowest temperature at which the film grows, limited or not, in K", "methods_and_checks": ["Our own mean-field simulations of thermal ALD on one face of the film, every 25 °C from 50 to 650 °C, with rate constants from plane-wave DFT: rev-vdW-DF2's structures and vibrations, and each functional's single points. Doses are 10 Pa of the precursor for 2 s and 100 Pa of each co-reactant for 10 s. optB88-vdW is close kin to rev-vdW-DF2, and RPBE has no dispersion, which can give a molecule a false barrier to landing. The model has only the film's own surface and buries free carbon only where a quantity says so, so it can miss the decomposition that ends a real window. It assumes that by-products never return, so that an uphill cycle can run, that a dose of Si or B limits itself, and that just one layer of a compound film can react in a cycle, and mixes freely. It also assumes that H and a co-reactant's own species don't crowd the precursor's, though in DFT's layers they do. Many windows rest on that, so a note gives rev-vdW-DF2's value with shared crowding where it differs. Each cycle has its own list of steps, whose choice can change a carbon-bearing precursor's growth hundreds of times, and decide whether there is any. A full layer can jam, since a step's products need their whole size in it, which can give a false lack of growth. Growth can be very sensitive to those sizes: making one residue 7% smaller cut one cycle's a hundredfold, and giving fragments that differ only in H their own sizes, in place of one, moved some onsets by over 200 K, in several functionals alike. Growth counts as the film's where it's near its composition, the precursor doesn't go on depositing with its residues, and no one foreign solid stays favoured, with over one atom a nm² of its foreign elements on the face, through all the doses (in unlimited growth, the precursor's) of the last cycle, or of most of the last ones where they swing. One usually is after some dose, so a real film may be impure. Growth doesn't count as self-limited where a longer dose of the precursor, or of a co-reactant with Al or Zn, was found to raise the deposit steeply, to several layers. All four functionals put every checked deposition from a halide, a carbonyl or RuO4 too far uphill, by about half of its enthalpy's mean size, so a lack of growth, or etching, may be false even where they agree. This model missed our pass mark against published processes (70% of each outcome right, and temperatures within 50 K, better than guessing their median and 75% in order). So did an earlier version, whose cases guided its changes. It ran at its own doses, on flat faces, and is fitted to no case, but wasn't built blind to any. Growth counted, self-limited or not, at any temperature that the paper tried, unless one foreign solid stayed favoured. The figures are rev-vdW-DF2's. Its new cases are too few for a pass. Of 6 processes that grew the metal, it grew it in 3, but all of those are just old cases with one more dose. In 6 that grew an oxide or a nitride, it grew no metal, but nothing else either. For 7 precursors, its temperatures of decomposition were a mean 219 K from the published ones (42% of the absolute temperature; +162 K with its sign), or 120 K (23%; +40 K) if their carbon can become graphite, against 85 K for guessing their median. Many of the published ones are only upper bounds, and one is disputed. On the old cases, which are no test of the changes, it grew the metal in 19 of the 24 that did (RPBE in 4, and rev-vdW-DF2 in 2 if every adsorbate crowds every other), and wrongly in 3 of the 11 that didn't. It was off by 78 K (16%; +58 K) in 18 lowest reported temperatures of growth, against 47 K for guessing, and by 267 K (50%; +255 K) in 8 of decomposition, or 126 K (24%; +37 K) with graphite, against 86 K. Temperatures outside 50 to 650 °C count as those ends, and without graphite 9 of the 15 precursors didn't decompose below 650 °C. Most of the processes that grew the metal burn the ligands of Ru, Rh or Ir, and none confirms the model's growth from a chloride, or of a silicide or an aluminide. The model also missed our pass mark on published processes for Co, Cu, Ni, Pt, W and four nitrides, with no silicide or aluminide among them. They were listed beforehand, but the model was then changed after runs on closely related cycles, and a few weren't calculated. In rev-vdW-DF2 it grew the metal in 13 of 15 that did (7 if every adsorbate crowds every other, and 4 in RPBE), though two of those were only a Cu precursor's own decomposition. The count stayed at 13 until more of nitrogen's steps were added, which made it 14, but that came after these results had been seen, so the gain is no test. It grew the metal in just 2 of 12 more that had been set aside as poorer tests. It grew a conducting nitride in 2 of 10 that did, and only from 450 °C. Of 28 that gave an oxide, another nitride or nothing, it wrongly grew the conductor in 11 (4 with that crowding), and nothing in 14. With O₂ or O₃ as the only co-reactant, all 12 processes of Co, Cu, Ni and W really gave oxides, but it gave the metal in 7. It was off by a mean 122 K (23% of the absolute temperature; +89 K with its sign) in 11 lowest reported temperatures of growth, most of all on the nitrides, against 79 K for guessing their median. In 11 temperatures of decomposition, many only bounds and none on Cu or Ni, it was off by 264 K (51%; +264 K), or 135 K (26%; +84 K) with graphite, against 66 K. Those figures count as 650 °C the 2 that didn't grow below that, and the 7 that didn't decompose (1 with graphite)."], "members": [{"member": "Co(CH2CHCH2)(CO)3", "note": "None up to 923 K in rev-vdW-DF2, r²SCAN+rVV10 and RPBE. The cycles already deposit from 373 K in rev-vdW-DF2 (solid SiC), 498 K in r²SCAN+rVV10 (solid C) and 398 K in optB88-vdW (solid SiC), and only the favouring of that solid keeps this from counting. How much of it would form wasn't calculated. Any metal from the precursor by itself grows at this compound face's rates, though it would soon cover the face, so such growth may be false. The precursor's carbon has no sink in the model's main runs, so any that stays shuts the face, and limits the growth by assumption. A lack of deposition by the precursor alone, or a window's upper end, is therefore no sign that it's stable. Only bare C atoms and chains become graphite, so any other fragments can jam the face, and delay that by over 100 K. In rev-vdW-DF2 at 400 °C a dose converts or removes nearly all of the main solid in the one layer within reach, so with a deeper reach it might go on.", "optB88-vdW": 873.0}, {"member": "Co(CO)3(NO)", "note": "None up to 923 K in rev-vdW-DF2, r²SCAN+rVV10, optB88-vdW and RPBE. The precursor's carbon has no sink in the model's main runs, so any that stays shuts the face, and limits the growth by assumption. A lack of deposition by the precursor alone, or a window's upper end, is therefore no sign that it's stable. In the other limit, if its carbon can also become graphite with no barrier, which may be too easy, the precursor alone still stops up to 650 °C in rev-vdW-DF2. Other residues, or fragments that don't reach bare C, can still shut the face, so that is no sign of stability either. Near or below the simulated amounts of N* and O*, DFT's layers rebuild the face or react, so their saturation is unsure, and a real face may go on reacting."}, {"member": "Co(EtCp)2", "note": "None up to 923 K in rev-vdW-DF2, r²SCAN+rVV10, optB88-vdW and RPBE. The cycles already deposit from 698 K in rev-vdW-DF2 (solid C), 848 K in r²SCAN+rVV10 (solid C) and 873 K in optB88-vdW (solid C), and only the favouring of that solid keeps this from counting. How much of it would form wasn't calculated. Any metal from the precursor by itself grows at this compound face's rates, though it would soon cover the face, so such growth may be false. The precursor's carbon has no sink in the model's main runs, so any that stays shuts the face, and limits the growth by assumption. A lack of deposition by the precursor alone, or a window's upper end, is therefore no sign that it's stable. Only bare C atoms and chains become graphite, so any other fragments can jam the face, and delay that by over 100 K."}, {"member": "Co(Me-amd)2", "note": "None up to 923 K in r²SCAN+rVV10. With shared crowding, none. How much of it would form wasn't calculated. At 300 °C rev-vdW-DF2 favours solid C after Co(Me-amd)2, by 1.13 eV an atom. The model keeps such atoms on top, for another dose to remove, so a real film may be less pure, or that solid. Any metal from the precursor by itself grows at this compound face's rates, though it would soon cover the face, so such growth may be false. As the precursor lands, a ligand already lets go of much of its hold on the metal, so its binding includes that, and its first barriers aren't those of the whole molecule. Whether a search finds such a form is partly chance, and can make similar precursors' binding differ by over 2 eV. The precursor's carbon has no sink in the model's main runs, so any that stays shuts the face, and limits the growth by assumption. A lack of deposition by the precursor alone, or a window's upper end, is therefore no sign that it's stable. Only bare C atoms and chains become graphite, so any other fragments can jam the face, and delay that by over 100 K. Each functional takes free Co(Me-amd)2 at its own lowest spin, with 1 unpaired electron in rev-vdW-DF2, but 3 in r²SCAN+rVV10. On the face they all began from rev-vdW-DF2's spin, so one that favours another may bind it too weakly, by up to several tenths of an eV. In rev-vdW-DF2 at 150 to 400 °C a dose converts or removes nearly all of the main solid in the one layer within reach, so with a deeper reach it might go on.", "rev-vdW-DF2": 548.0, "optB88-vdW": 573.0}, {"member": "Co(acac)2", "note": "None up to 923 K in rev-vdW-DF2, r²SCAN+rVV10, optB88-vdW and RPBE. The cycles already deposit from 748 K in rev-vdW-DF2 (solid SiO2), 873 K in r²SCAN+rVV10 (solid SiO2) and 798 K in optB88-vdW (solid SiO2), and only the favouring of that solid keeps this from counting. How much of it would form wasn't calculated. Any metal from the precursor by itself grows at this compound face's rates, though it would soon cover the face, so such growth may be false. The precursor's carbon has no sink in the model's main runs, so any that stays shuts the face, and limits the growth by assumption. A lack of deposition by the precursor alone, or a window's upper end, is therefore no sign that it's stable. In the other limit, if its carbon can also become graphite with no barrier, which may be too easy, the precursor alone still stops up to 650 °C in rev-vdW-DF2. Other residues, or fragments that don't reach bare C, can still shut the face, so that is no sign of stability either. Each functional takes free Co(acac)2 at its own lowest spin, with 1 unpaired electron in rev-vdW-DF2, but 3 in r²SCAN+rVV10. On the face they all began from rev-vdW-DF2's spin, so one that favours another may bind it too weakly, by up to several tenths of an eV. Near or below the simulated amounts of O*, DFT's layers rebuild the face or react, so their saturation is unsure, and a real face may go on reacting."}, {"member": "Co(acac)3", "note": "None up to 923 K in rev-vdW-DF2, r²SCAN+rVV10 and RPBE. The cycles already deposit from 798 K in optB88-vdW (solid SiO2), and only the favouring of that solid keeps this from counting. How much of it would form wasn't calculated. Any metal from the precursor by itself grows at this compound face's rates, though it would soon cover the face, so such growth may be false. The precursor's carbon has no sink in the model's main runs, so any that stays shuts the face, and limits the growth by assumption. A lack of deposition by the precursor alone, or a window's upper end, is therefore no sign that it's stable. In the other limit, if its carbon can also become graphite with no barrier, which may be too easy, the precursor alone still stops up to 650 °C in rev-vdW-DF2. Other residues, or fragments that don't reach bare C, can still shut the face, so that is no sign of stability either.", "optB88-vdW": 923.0}, {"member": "Co(iPr-amd)2", "note": "None up to 923 K in rev-vdW-DF2, r²SCAN+rVV10, optB88-vdW and RPBE. How much of it would form wasn't calculated. Any metal from the precursor by itself grows at this compound face's rates, though it would soon cover the face, so such growth may be false. As the precursor lands, a ligand already lets go of much of its hold on the metal, so its binding includes that, and its first barriers aren't those of the whole molecule. Whether a search finds such a form is partly chance, and can make similar precursors' binding differ by over 2 eV. The precursor's carbon has no sink in the model's main runs, so any that stays shuts the face, and limits the growth by assumption. A lack of deposition by the precursor alone, or a window's upper end, is therefore no sign that it's stable. Only bare C atoms and chains become graphite, so any other fragments can jam the face, and delay that by over 100 K. Each functional takes free Co(iPr-amd)2 at its own lowest spin, with 1 unpaired electron in rev-vdW-DF2, but 3 in r²SCAN+rVV10 and 3 in RPBE. On the face they all began from rev-vdW-DF2's spin, so one that favours another may bind it too weakly, by up to several tenths of an eV. Only thresholds tell the two apart, so it may still rise in step with the dose. At 300 °C in optB88-vdW the cycles don't settle, but swing, and their mean is given. Such swings need the model's uniform layer, and may not be real. Near or below the simulated amounts of N*, DFT's layers rebuild the face or react, so their saturation is unsure, and a real face may go on reacting."}, {"member": "Co(iPr-dad)2", "note": "None up to 923 K in rev-vdW-DF2, r²SCAN+rVV10, optB88-vdW and RPBE. The cycles already deposit from 823 K in optB88-vdW (solid Si3N4), and only the favouring of that solid keeps this from counting. How much of it would form wasn't calculated. Any metal from the precursor by itself grows at this compound face's rates, though it would soon cover the face, so such growth may be false. The precursor's carbon has no sink in the model's main runs, so any that stays shuts the face, and limits the growth by assumption. A lack of deposition by the precursor alone, or a window's upper end, is therefore no sign that it's stable. In the other limit, if its carbon can also become graphite with no barrier, which may be too easy, the precursor alone still stops up to 650 °C in rev-vdW-DF2. Other residues, or fragments that don't reach bare C, can still shut the face, so that is no sign of stability either."}, {"member": "Co(tmeda)Cl2", "note": "With shared crowding, 398 K. Any metal from the precursor by itself grows at this compound face's rates, though it would soon cover the face, so such growth may be false. As the precursor lands, a ligand already lets go of much of its hold on the metal, so its binding includes that, and its first barriers aren't those of the whole molecule. Whether a search finds such a form is partly chance, and can make similar precursors' binding differ by over 2 eV. The precursor's carbon has no sink in the model's main runs, so any that stays shuts the face, and limits the growth by assumption. A lack of deposition by the precursor alone, or a window's upper end, is therefore no sign that it's stable. In the other limit, if its carbon can also become graphite with no barrier, which may be too easy, the precursor alone first goes on depositing at 450 °C in rev-vdW-DF2. Only bare C atoms and chains become graphite, so any other fragments can jam the face, and delay that by over 100 K. In rev-vdW-DF2 at 150 to 400 °C a dose converts or removes nearly all of the main solid in the one layer within reach, so with a deeper reach it might go on. Near or below the simulated amounts of Cl*, DFT's layers rebuild the face or react, so their saturation is unsure, and a real face may go on reacting.", "rev-vdW-DF2": 348.0, "r²SCAN+rVV10": 473.0, "optB88-vdW": 373.0, "RPBE": 448.0}, {"member": "Co2(CO)8", "note": "None up to 923 K in rev-vdW-DF2, r²SCAN+rVV10 and optB88-vdW. The cycles already deposit from 523 K in rev-vdW-DF2 (solid SiC), 448 K in r²SCAN+rVV10 (solid SiC) and 523 K in optB88-vdW (solid SiC), and only the favouring of that solid keeps this from counting. How much of it would form wasn't calculated. Any metal from the precursor by itself grows at this compound face's rates, though it would soon cover the face, so such growth may be false. The precursor's carbon has no sink in the model's main runs, so any that stays shuts the face, and limits the growth by assumption. A lack of deposition by the precursor alone, or a window's upper end, is therefore no sign that it's stable. In the other limit, if its carbon can also become graphite with no barrier, which may be too easy, the precursor alone first goes on depositing at 275 °C in rev-vdW-DF2. Only bare C atoms and chains become graphite, so any other fragments can jam the face, and delay that by over 100 K. In rev-vdW-DF2 at 375 °C a dose converts or removes nearly all of the main solid in the one layer within reach, so with a deeper reach it might go on.", "RPBE": 548.0}, {"member": "CoCl2", "note": "With shared crowding, 473 K. At 200 °C rev-vdW-DF2 favours solid CoCl2 after CoCl2, by 0.10 eV an atom. The model keeps such atoms on top, for another dose to remove, so a real film may be less pure, or that solid. For this halide the functionals may err downhill. rev-vdW-DF2's enthalpy of 1/2 [CoCl2]2(g) → Co(s) + Cl2(g) at 25 °C is 0.99 eV, 40% under ωB97M-V's 1.66 (which uses the metal's measured sublimation), and optB88-vdW's is near it. So their growth, above all by the precursor alone, may be false or begin too cold. Any metal from the precursor by itself grows at this compound face's rates, though it would soon cover the face, so such growth may be false. The model doesn't let it, so any growth there may be false. Growth counts as self-limited at 650 °C in r²SCAN+rVV10, though it's unlimited at a lower temperature. Only thresholds tell the two apart, so it may still rise in step with the dose. In rev-vdW-DF2 at 125 to 400 °C a dose converts or removes nearly all of the main solid in the one layer within reach, so with a deeper reach it might go on. Near or below the simulated amounts of Cl*, DFT's layers rebuild the face or react, so their saturation is unsure, and a real face may go on reacting.", "rev-vdW-DF2": 398.0, "r²SCAN+rVV10": 423.0, "optB88-vdW": 398.0, "RPBE": 498.0}, {"member": "CoCp(CO)2", "note": "None up to 923 K in rev-vdW-DF2, r²SCAN+rVV10, optB88-vdW and RPBE. How much of it would form wasn't calculated. Any metal from the precursor by itself grows at this compound face's rates, though it would soon cover the face, so such growth may be false. The precursor's carbon has no sink in the model's main runs, so any that stays shuts the face, and limits the growth by assumption. A lack of deposition by the precursor alone, or a window's upper end, is therefore no sign that it's stable. In the other limit, if its carbon can also become graphite with no barrier, which may be too easy, the precursor alone first goes on depositing at 375 °C in rev-vdW-DF2. Only bare C atoms and chains become graphite, so any other fragments can jam the face, and delay that by over 100 K."}, {"member": "CoH(PF3)4", "note": "None up to 923 K in r²SCAN+rVV10 and RPBE. With shared crowding, none. Any metal from the precursor by itself grows at this compound face's rates, though it would soon cover the face, so such growth may be false. Growth counts as self-limited at 425 to 600 °C in optB88-vdW, though it's unlimited at a lower temperature. Only thresholds tell the two apart, so it may still rise in step with the dose.", "rev-vdW-DF2": 798.0, "optB88-vdW": 573.0}]}, {"quantity": "the lowest temperature at which the precursor by itself goes on depositing its metal, or a carbide, nitride, oxide or phosphide of it, in K", "methods_and_checks": ["Our own mean-field simulations of thermal ALD on one face of the film, every 25 °C from 50 to 650 °C, with rate constants from plane-wave DFT: rev-vdW-DF2's structures and vibrations, and each functional's single points. Doses are 10 Pa of the precursor for 2 s and 100 Pa of each co-reactant for 10 s. optB88-vdW is close kin to rev-vdW-DF2, and RPBE has no dispersion, which can give a molecule a false barrier to landing. The model has only the film's own surface and buries free carbon only where a quantity says so, so it can miss the decomposition that ends a real window. It assumes that by-products never return, so that an uphill cycle can run, that a dose of Si or B limits itself, and that just one layer of a compound film can react in a cycle, and mixes freely. It also assumes that H and a co-reactant's own species don't crowd the precursor's, though in DFT's layers they do. Many windows rest on that, so a note gives rev-vdW-DF2's value with shared crowding where it differs. Each cycle has its own list of steps, whose choice can change a carbon-bearing precursor's growth hundreds of times, and decide whether there is any. A full layer can jam, since a step's products need their whole size in it, which can give a false lack of growth. Growth can be very sensitive to those sizes: making one residue 7% smaller cut one cycle's a hundredfold, and giving fragments that differ only in H their own sizes, in place of one, moved some onsets by over 200 K, in several functionals alike. Growth counts as the film's where it's near its composition, the precursor doesn't go on depositing with its residues, and no one foreign solid stays favoured, with over one atom a nm² of its foreign elements on the face, through all the doses (in unlimited growth, the precursor's) of the last cycle, or of most of the last ones where they swing. One usually is after some dose, so a real film may be impure. Growth doesn't count as self-limited where a longer dose of the precursor, or of a co-reactant with Al or Zn, was found to raise the deposit steeply, to several layers. All four functionals put every checked deposition from a halide, a carbonyl or RuO4 too far uphill, by about half of its enthalpy's mean size, so a lack of growth, or etching, may be false even where they agree. This model missed our pass mark against published processes (70% of each outcome right, and temperatures within 50 K, better than guessing their median and 75% in order). So did an earlier version, whose cases guided its changes. It ran at its own doses, on flat faces, and is fitted to no case, but wasn't built blind to any. Growth counted, self-limited or not, at any temperature that the paper tried, unless one foreign solid stayed favoured. The figures are rev-vdW-DF2's. Its new cases are too few for a pass. Of 6 processes that grew the metal, it grew it in 3, but all of those are just old cases with one more dose. In 6 that grew an oxide or a nitride, it grew no metal, but nothing else either. For 7 precursors, its temperatures of decomposition were a mean 219 K from the published ones (42% of the absolute temperature; +162 K with its sign), or 120 K (23%; +40 K) if their carbon can become graphite, against 85 K for guessing their median. Many of the published ones are only upper bounds, and one is disputed. On the old cases, which are no test of the changes, it grew the metal in 19 of the 24 that did (RPBE in 4, and rev-vdW-DF2 in 2 if every adsorbate crowds every other), and wrongly in 3 of the 11 that didn't. It was off by 78 K (16%; +58 K) in 18 lowest reported temperatures of growth, against 47 K for guessing, and by 267 K (50%; +255 K) in 8 of decomposition, or 126 K (24%; +37 K) with graphite, against 86 K. Temperatures outside 50 to 650 °C count as those ends, and without graphite 9 of the 15 precursors didn't decompose below 650 °C. Most of the processes that grew the metal burn the ligands of Ru, Rh or Ir, and none confirms the model's growth from a chloride, or of a silicide or an aluminide. The model also missed our pass mark on published processes for Co, Cu, Ni, Pt, W and four nitrides, with no silicide or aluminide among them. They were listed beforehand, but the model was then changed after runs on closely related cycles, and a few weren't calculated. In rev-vdW-DF2 it grew the metal in 13 of 15 that did (7 if every adsorbate crowds every other, and 4 in RPBE), though two of those were only a Cu precursor's own decomposition. The count stayed at 13 until more of nitrogen's steps were added, which made it 14, but that came after these results had been seen, so the gain is no test. It grew the metal in just 2 of 12 more that had been set aside as poorer tests. It grew a conducting nitride in 2 of 10 that did, and only from 450 °C. Of 28 that gave an oxide, another nitride or nothing, it wrongly grew the conductor in 11 (4 with that crowding), and nothing in 14. With O₂ or O₃ as the only co-reactant, all 12 processes of Co, Cu, Ni and W really gave oxides, but it gave the metal in 7. It was off by a mean 122 K (23% of the absolute temperature; +89 K with its sign) in 11 lowest reported temperatures of growth, most of all on the nitrides, against 79 K for guessing their median. In 11 temperatures of decomposition, many only bounds and none on Cu or Ni, it was off by 264 K (51%; +264 K), or 135 K (26%; +84 K) with graphite, against 66 K. Those figures count as 650 °C the 2 that didn't grow below that, and the 7 that didn't decompose (1 with graphite)."], "members": [{"member": "Co(CH2CHCH2)(CO)3", "note": "No temperature can be given in RPBE. With shared crowding, 548 K. Any metal from the precursor by itself grows at this compound face's rates, though it would soon cover the face, so such growth may be false. The precursor's carbon has no sink in the model's main runs, so any that stays shuts the face, and limits the growth by assumption. A lack of deposition by the precursor alone, or a window's upper end, is therefore no sign that it's stable. Only bare C atoms and chains become graphite, so any other fragments can jam the face, and delay that by over 100 K.", "rev-vdW-DF2": 523.0, "r²SCAN+rVV10": 498.0, "optB88-vdW": 573.0}, {"member": "Co(CO)3(NO)", "note": "No temperature can be given in rev-vdW-DF2, r²SCAN+rVV10, optB88-vdW and RPBE. The precursor's carbon has no sink in the model's main runs, so any that stays shuts the face, and limits the growth by assumption. A lack of deposition by the precursor alone, or a window's upper end, is therefore no sign that it's stable. In the other limit, if its carbon can also become graphite with no barrier, which may be too easy, the precursor alone still stops up to 650 °C in rev-vdW-DF2. Other residues, or fragments that don't reach bare C, can still shut the face, so that is no sign of stability either. Near or below the simulated amounts of N* and O*, DFT's layers rebuild the face or react, so their saturation is unsure, and a real face may go on reacting."}, {"member": "Co(EtCp)2", "note": "No temperature can be given in RPBE. With shared crowding, 698 K. Any metal from the precursor by itself grows at this compound face's rates, though it would soon cover the face, so such growth may be false. The precursor's carbon has no sink in the model's main runs, so any that stays shuts the face, and limits the growth by assumption. A lack of deposition by the precursor alone, or a window's upper end, is therefore no sign that it's stable. Only bare C atoms and chains become graphite, so any other fragments can jam the face, and delay that by over 100 K.", "r²SCAN+rVV10": 873.0, "optB88-vdW": 648.0}, {"member": "Co(Me-amd)2", "note": "With shared crowding, 573 K. Any metal from the precursor by itself grows at this compound face's rates, though it would soon cover the face, so such growth may be false. As the precursor lands, a ligand already lets go of much of its hold on the metal, so its binding includes that, and its first barriers aren't those of the whole molecule. Whether a search finds such a form is partly chance, and can make similar precursors' binding differ by over 2 eV. The precursor's carbon has no sink in the model's main runs, so any that stays shuts the face, and limits the growth by assumption. A lack of deposition by the precursor alone, or a window's upper end, is therefore no sign that it's stable. Only bare C atoms and chains become graphite, so any other fragments can jam the face, and delay that by over 100 K. Each functional takes free Co(Me-amd)2 at its own lowest spin, with 1 unpaired electron in rev-vdW-DF2, but 3 in r²SCAN+rVV10. On the face they all began from rev-vdW-DF2's spin, so one that favours another may bind it too weakly, by up to several tenths of an eV.", "rev-vdW-DF2": 523.0, "r²SCAN+rVV10": 448.0, "optB88-vdW": 548.0, "RPBE": 748.0}, {"member": "Co(acac)2", "note": "No temperature can be given in RPBE. With shared crowding, 773 K. Any metal from the precursor by itself grows at this compound face's rates, though it would soon cover the face, so such growth may be false. The precursor's carbon has no sink in the model's main runs, so any that stays shuts the face, and limits the growth by assumption. A lack of deposition by the precursor alone, or a window's upper end, is therefore no sign that it's stable. In the other limit, if its carbon can also become graphite with no barrier, which may be too easy, the precursor alone still stops up to 650 °C in rev-vdW-DF2. Other residues, or fragments that don't reach bare C, can still shut the face, so that is no sign of stability either. Each functional takes free Co(acac)2 at its own lowest spin, with 1 unpaired electron in rev-vdW-DF2, but 3 in r²SCAN+rVV10. On the face they all began from rev-vdW-DF2's spin, so one that favours another may bind it too weakly, by up to several tenths of an eV. Near or below the simulated amounts of O*, DFT's layers rebuild the face or react, so their saturation is unsure, and a real face may go on reacting.", "rev-vdW-DF2": 748.0, "r²SCAN+rVV10": 823.0, "optB88-vdW": 798.0}, {"member": "Co(acac)3", "note": "No temperature can be given in rev-vdW-DF2, r²SCAN+rVV10 and RPBE. Any metal from the precursor by itself grows at this compound face's rates, though it would soon cover the face, so such growth may be false. The precursor's carbon has no sink in the model's main runs, so any that stays shuts the face, and limits the growth by assumption. A lack of deposition by the precursor alone, or a window's upper end, is therefore no sign that it's stable. In the other limit, if its carbon can also become graphite with no barrier, which may be too easy, the precursor alone still stops up to 650 °C in rev-vdW-DF2. Other residues, or fragments that don't reach bare C, can still shut the face, so that is no sign of stability either.", "optB88-vdW": 798.0}, {"member": "Co(iPr-amd)2", "note": "No temperature can be given in RPBE. Any metal from the precursor by itself grows at this compound face's rates, though it would soon cover the face, so such growth may be false. As the precursor lands, a ligand already lets go of much of its hold on the metal, so its binding includes that, and its first barriers aren't those of the whole molecule. Whether a search finds such a form is partly chance, and can make similar precursors' binding differ by over 2 eV. The precursor's carbon has no sink in the model's main runs, so any that stays shuts the face, and limits the growth by assumption. A lack of deposition by the precursor alone, or a window's upper end, is therefore no sign that it's stable. Only bare C atoms and chains become graphite, so any other fragments can jam the face, and delay that by over 100 K. Each functional takes free Co(iPr-amd)2 at its own lowest spin, with 1 unpaired electron in rev-vdW-DF2, but 3 in r²SCAN+rVV10 and 3 in RPBE. On the face they all began from rev-vdW-DF2's spin, so one that favours another may bind it too weakly, by up to several tenths of an eV. Near or below the simulated amounts of N*, DFT's layers rebuild the face or react, so their saturation is unsure, and a real face may go on reacting.", "rev-vdW-DF2": 523.0, "optB88-vdW": 548.0}, {"member": "Co(iPr-dad)2", "note": "No temperature can be given in rev-vdW-DF2, r²SCAN+rVV10 and RPBE. Any metal from the precursor by itself grows at this compound face's rates, though it would soon cover the face, so such growth may be false. The precursor's carbon has no sink in the model's main runs, so any that stays shuts the face, and limits the growth by assumption. A lack of deposition by the precursor alone, or a window's upper end, is therefore no sign that it's stable. In the other limit, if its carbon can also become graphite with no barrier, which may be too easy, the precursor alone still stops up to 650 °C in rev-vdW-DF2. Other residues, or fragments that don't reach bare C, can still shut the face, so that is no sign of stability either.", "optB88-vdW": 848.0}, {"member": "Co(tmeda)Cl2", "note": "No temperature can be given in rev-vdW-DF2, optB88-vdW and RPBE. With shared crowding, 773 K. Any metal from the precursor by itself grows at this compound face's rates, though it would soon cover the face, so such growth may be false. As the precursor lands, a ligand already lets go of much of its hold on the metal, so its binding includes that, and its first barriers aren't those of the whole molecule. Whether a search finds such a form is partly chance, and can make similar precursors' binding differ by over 2 eV. The precursor's carbon has no sink in the model's main runs, so any that stays shuts the face, and limits the growth by assumption. A lack of deposition by the precursor alone, or a window's upper end, is therefore no sign that it's stable. In the other limit, if its carbon can also become graphite with no barrier, which may be too easy, the precursor alone first goes on depositing at 450 °C in rev-vdW-DF2. Only bare C atoms and chains become graphite, so any other fragments can jam the face, and delay that by over 100 K. Near or below the simulated amounts of Cl*, DFT's layers rebuild the face or react, so their saturation is unsure, and a real face may go on reacting.", "r²SCAN+rVV10": 748.0}, {"member": "Co2(CO)8", "note": "Any metal from the precursor by itself grows at this compound face's rates, though it would soon cover the face, so such growth may be false. The precursor's carbon has no sink in the model's main runs, so any that stays shuts the face, and limits the growth by assumption. A lack of deposition by the precursor alone, or a window's upper end, is therefore no sign that it's stable. In the other limit, if its carbon can also become graphite with no barrier, which may be too easy, the precursor alone first goes on depositing at 275 °C in rev-vdW-DF2. Only bare C atoms and chains become graphite, so any other fragments can jam the face, and delay that by over 100 K.", "rev-vdW-DF2": 548.0, "r²SCAN+rVV10": 473.0, "optB88-vdW": 548.0, "RPBE": 548.0}, {"member": "CoCl2", "note": "None up to 923 K in r²SCAN+rVV10 and RPBE. For this halide the functionals may err downhill. rev-vdW-DF2's enthalpy of 1/2 [CoCl2]2(g) → Co(s) + Cl2(g) at 25 °C is 0.99 eV, 40% under ωB97M-V's 1.66 (which uses the metal's measured sublimation), and optB88-vdW's is near it. So their growth, above all by the precursor alone, may be false or begin too cold. Any metal from the precursor by itself grows at this compound face's rates, though it would soon cover the face, so such growth may be false. The model doesn't let it, so any growth there may be false. Near or below the simulated amounts of Cl*, DFT's layers rebuild the face or react, so their saturation is unsure, and a real face may go on reacting.", "rev-vdW-DF2": 523.0}, {"member": "CoCp(CO)2", "note": "No temperature can be given in RPBE. Any metal from the precursor by itself grows at this compound face's rates, though it would soon cover the face, so such growth may be false. The precursor's carbon has no sink in the model's main runs, so any that stays shuts the face, and limits the growth by assumption. A lack of deposition by the precursor alone, or a window's upper end, is therefore no sign that it's stable. In the other limit, if its carbon can also become graphite with no barrier, which may be too easy, the precursor alone first goes on depositing at 375 °C in rev-vdW-DF2. Only bare C atoms and chains become graphite, so any other fragments can jam the face, and delay that by over 100 K.", "rev-vdW-DF2": 823.0, "r²SCAN+rVV10": 798.0, "optB88-vdW": 848.0}, {"member": "CoH(PF3)4", "note": "None up to 923 K in r²SCAN+rVV10 and RPBE. With shared crowding, none. Any metal from the precursor by itself grows at this compound face's rates, though it would soon cover the face, so such growth may be false.", "rev-vdW-DF2": 873.0}]}, {"quantity": "the lowest temperature at which one dose of the precursor by itself leaves a C atom a nm² in broken ligands, in K", "methods_and_checks": ["Our own mean-field simulations of thermal ALD on one face of the film, every 25 °C from 50 to 650 °C, with rate constants from plane-wave DFT: rev-vdW-DF2's structures and vibrations, and each functional's single points. Doses are 10 Pa of the precursor for 2 s and 100 Pa of each co-reactant for 10 s. optB88-vdW is close kin to rev-vdW-DF2, and RPBE has no dispersion, which can give a molecule a false barrier to landing. The model has only the film's own surface and buries free carbon only where a quantity says so, so it can miss the decomposition that ends a real window. It assumes that by-products never return, so that an uphill cycle can run, that a dose of Si or B limits itself, and that just one layer of a compound film can react in a cycle, and mixes freely. It also assumes that H and a co-reactant's own species don't crowd the precursor's, though in DFT's layers they do. Many windows rest on that, so a note gives rev-vdW-DF2's value with shared crowding where it differs. Each cycle has its own list of steps, whose choice can change a carbon-bearing precursor's growth hundreds of times, and decide whether there is any. A full layer can jam, since a step's products need their whole size in it, which can give a false lack of growth. Growth can be very sensitive to those sizes: making one residue 7% smaller cut one cycle's a hundredfold, and giving fragments that differ only in H their own sizes, in place of one, moved some onsets by over 200 K, in several functionals alike. Growth counts as the film's where it's near its composition, the precursor doesn't go on depositing with its residues, and no one foreign solid stays favoured, with over one atom a nm² of its foreign elements on the face, through all the doses (in unlimited growth, the precursor's) of the last cycle, or of most of the last ones where they swing. One usually is after some dose, so a real film may be impure. Growth doesn't count as self-limited where a longer dose of the precursor, or of a co-reactant with Al or Zn, was found to raise the deposit steeply, to several layers. All four functionals put every checked deposition from a halide, a carbonyl or RuO4 too far uphill, by about half of its enthalpy's mean size, so a lack of growth, or etching, may be false even where they agree. This model missed our pass mark against published processes (70% of each outcome right, and temperatures within 50 K, better than guessing their median and 75% in order). So did an earlier version, whose cases guided its changes. It ran at its own doses, on flat faces, and is fitted to no case, but wasn't built blind to any. Growth counted, self-limited or not, at any temperature that the paper tried, unless one foreign solid stayed favoured. The figures are rev-vdW-DF2's. Its new cases are too few for a pass. Of 6 processes that grew the metal, it grew it in 3, but all of those are just old cases with one more dose. In 6 that grew an oxide or a nitride, it grew no metal, but nothing else either. For 7 precursors, its temperatures of decomposition were a mean 219 K from the published ones (42% of the absolute temperature; +162 K with its sign), or 120 K (23%; +40 K) if their carbon can become graphite, against 85 K for guessing their median. Many of the published ones are only upper bounds, and one is disputed. On the old cases, which are no test of the changes, it grew the metal in 19 of the 24 that did (RPBE in 4, and rev-vdW-DF2 in 2 if every adsorbate crowds every other), and wrongly in 3 of the 11 that didn't. It was off by 78 K (16%; +58 K) in 18 lowest reported temperatures of growth, against 47 K for guessing, and by 267 K (50%; +255 K) in 8 of decomposition, or 126 K (24%; +37 K) with graphite, against 86 K. Temperatures outside 50 to 650 °C count as those ends, and without graphite 9 of the 15 precursors didn't decompose below 650 °C. Most of the processes that grew the metal burn the ligands of Ru, Rh or Ir, and none confirms the model's growth from a chloride, or of a silicide or an aluminide. The model also missed our pass mark on published processes for Co, Cu, Ni, Pt, W and four nitrides, with no silicide or aluminide among them. They were listed beforehand, but the model was then changed after runs on closely related cycles, and a few weren't calculated. In rev-vdW-DF2 it grew the metal in 13 of 15 that did (7 if every adsorbate crowds every other, and 4 in RPBE), though two of those were only a Cu precursor's own decomposition. The count stayed at 13 until more of nitrogen's steps were added, which made it 14, but that came after these results had been seen, so the gain is no test. It grew the metal in just 2 of 12 more that had been set aside as poorer tests. It grew a conducting nitride in 2 of 10 that did, and only from 450 °C. Of 28 that gave an oxide, another nitride or nothing, it wrongly grew the conductor in 11 (4 with that crowding), and nothing in 14. With O₂ or O₃ as the only co-reactant, all 12 processes of Co, Cu, Ni and W really gave oxides, but it gave the metal in 7. It was off by a mean 122 K (23% of the absolute temperature; +89 K with its sign) in 11 lowest reported temperatures of growth, most of all on the nitrides, against 79 K for guessing their median. In 11 temperatures of decomposition, many only bounds and none on Cu or Ni, it was off by 264 K (51%; +264 K), or 135 K (26%; +84 K) with graphite, against 66 K. Those figures count as 650 °C the 2 that didn't grow below that, and the 7 that didn't decompose (1 with graphite)."], "members": [{"member": "Co(CH2CHCH2)(CO)3", "note": "None up to 923 K in RPBE. Perhaps lower in rev-vdW-DF2, r²SCAN+rVV10 and optB88-vdW. Any metal from the precursor by itself grows at this compound face's rates, though it would soon cover the face, so such growth may be false. The precursor's carbon has no sink in the model's main runs, so any that stays shuts the face, and limits the growth by assumption. A lack of deposition by the precursor alone, or a window's upper end, is therefore no sign that it's stable. Only bare C atoms and chains become graphite, so any other fragments can jam the face, and delay that by over 100 K.", "rev-vdW-DF2": 323.0, "optB88-vdW": 323.0}, {"member": "Co(CO)3(NO)", "note": "None up to 923 K in rev-vdW-DF2, r²SCAN+rVV10, optB88-vdW and RPBE. The precursor's carbon has no sink in the model's main runs, so any that stays shuts the face, and limits the growth by assumption. A lack of deposition by the precursor alone, or a window's upper end, is therefore no sign that it's stable. In the other limit, if its carbon can also become graphite with no barrier, which may be too easy, the precursor alone still stops up to 650 °C in rev-vdW-DF2. Other residues, or fragments that don't reach bare C, can still shut the face, so that is no sign of stability either. Near or below the simulated amounts of N* and O*, DFT's layers rebuild the face or react, so their saturation is unsure, and a real face may go on reacting."}, {"member": "Co(EtCp)2", "note": "None up to 923 K in RPBE. Any metal from the precursor by itself grows at this compound face's rates, though it would soon cover the face, so such growth may be false. The precursor's carbon has no sink in the model's main runs, so any that stays shuts the face, and limits the growth by assumption. A lack of deposition by the precursor alone, or a window's upper end, is therefore no sign that it's stable. Only bare C atoms and chains become graphite, so any other fragments can jam the face, and delay that by over 100 K.", "rev-vdW-DF2": 398.0, "optB88-vdW": 423.0}, {"member": "Co(Me-amd)2", "note": "Perhaps lower in rev-vdW-DF2, r²SCAN+rVV10, optB88-vdW and RPBE. With shared crowding, 398 K. Any metal from the precursor by itself grows at this compound face's rates, though it would soon cover the face, so such growth may be false. As the precursor lands, a ligand already lets go of much of its hold on the metal, so its binding includes that, and its first barriers aren't those of the whole molecule. Whether a search finds such a form is partly chance, and can make similar precursors' binding differ by over 2 eV. The precursor's carbon has no sink in the model's main runs, so any that stays shuts the face, and limits the growth by assumption. A lack of deposition by the precursor alone, or a window's upper end, is therefore no sign that it's stable. Only bare C atoms and chains become graphite, so any other fragments can jam the face, and delay that by over 100 K. Each functional takes free Co(Me-amd)2 at its own lowest spin, with 1 unpaired electron in rev-vdW-DF2, but 3 in r²SCAN+rVV10. On the face they all began from rev-vdW-DF2's spin, so one that favours another may bind it too weakly, by up to several tenths of an eV.", "rev-vdW-DF2": 323.0, "optB88-vdW": 323.0, "RPBE": 323.0}, {"member": "Co(acac)2", "note": "None up to 923 K in RPBE. Perhaps lower in rev-vdW-DF2, r²SCAN+rVV10 and optB88-vdW. Any metal from the precursor by itself grows at this compound face's rates, though it would soon cover the face, so such growth may be false. The precursor's carbon has no sink in the model's main runs, so any that stays shuts the face, and limits the growth by assumption. A lack of deposition by the precursor alone, or a window's upper end, is therefore no sign that it's stable. In the other limit, if its carbon can also become graphite with no barrier, which may be too easy, the precursor alone still stops up to 650 °C in rev-vdW-DF2. Other residues, or fragments that don't reach bare C, can still shut the face, so that is no sign of stability either. Each functional takes free Co(acac)2 at its own lowest spin, with 1 unpaired electron in rev-vdW-DF2, but 3 in r²SCAN+rVV10. On the face they all began from rev-vdW-DF2's spin, so one that favours another may bind it too weakly, by up to several tenths of an eV. Near or below the simulated amounts of O*, DFT's layers rebuild the face or react, so their saturation is unsure, and a real face may go on reacting.", "rev-vdW-DF2": 323.0, "optB88-vdW": 323.0}, {"member": "Co(acac)3", "note": "None up to 923 K in RPBE. Perhaps lower in rev-vdW-DF2, r²SCAN+rVV10 and optB88-vdW. Any metal from the precursor by itself grows at this compound face's rates, though it would soon cover the face, so such growth may be false. The precursor's carbon has no sink in the model's main runs, so any that stays shuts the face, and limits the growth by assumption. A lack of deposition by the precursor alone, or a window's upper end, is therefore no sign that it's stable. In the other limit, if its carbon can also become graphite with no barrier, which may be too easy, the precursor alone still stops up to 650 °C in rev-vdW-DF2. Other residues, or fragments that don't reach bare C, can still shut the face, so that is no sign of stability either.", "rev-vdW-DF2": 323.0, "optB88-vdW": 323.0}, {"member": "Co(iPr-amd)2", "note": "None up to 923 K in RPBE. Perhaps lower in rev-vdW-DF2, r²SCAN+rVV10 and optB88-vdW. Any metal from the precursor by itself grows at this compound face's rates, though it would soon cover the face, so such growth may be false. As the precursor lands, a ligand already lets go of much of its hold on the metal, so its binding includes that, and its first barriers aren't those of the whole molecule. Whether a search finds such a form is partly chance, and can make similar precursors' binding differ by over 2 eV. The precursor's carbon has no sink in the model's main runs, so any that stays shuts the face, and limits the growth by assumption. A lack of deposition by the precursor alone, or a window's upper end, is therefore no sign that it's stable. Only bare C atoms and chains become graphite, so any other fragments can jam the face, and delay that by over 100 K. Each functional takes free Co(iPr-amd)2 at its own lowest spin, with 1 unpaired electron in rev-vdW-DF2, but 3 in r²SCAN+rVV10 and 3 in RPBE. On the face they all began from rev-vdW-DF2's spin, so one that favours another may bind it too weakly, by up to several tenths of an eV. Near or below the simulated amounts of N*, DFT's layers rebuild the face or react, so their saturation is unsure, and a real face may go on reacting.", "rev-vdW-DF2": 323.0, "optB88-vdW": 323.0}, {"member": "Co(iPr-dad)2", "note": "None up to 923 K in RPBE. Perhaps lower in rev-vdW-DF2, r²SCAN+rVV10 and optB88-vdW. Any metal from the precursor by itself grows at this compound face's rates, though it would soon cover the face, so such growth may be false. The precursor's carbon has no sink in the model's main runs, so any that stays shuts the face, and limits the growth by assumption. A lack of deposition by the precursor alone, or a window's upper end, is therefore no sign that it's stable. In the other limit, if its carbon can also become graphite with no barrier, which may be too easy, the precursor alone still stops up to 650 °C in rev-vdW-DF2. Other residues, or fragments that don't reach bare C, can still shut the face, so that is no sign of stability either.", "rev-vdW-DF2": 323.0, "optB88-vdW": 323.0}, {"member": "Co(tmeda)Cl2", "note": "None up to 923 K in r²SCAN+rVV10 and RPBE. With shared crowding, 773 K. Any metal from the precursor by itself grows at this compound face's rates, though it would soon cover the face, so such growth may be false. As the precursor lands, a ligand already lets go of much of its hold on the metal, so its binding includes that, and its first barriers aren't those of the whole molecule. Whether a search finds such a form is partly chance, and can make similar precursors' binding differ by over 2 eV. The precursor's carbon has no sink in the model's main runs, so any that stays shuts the face, and limits the growth by assumption. A lack of deposition by the precursor alone, or a window's upper end, is therefore no sign that it's stable. In the other limit, if its carbon can also become graphite with no barrier, which may be too easy, the precursor alone first goes on depositing at 450 °C in rev-vdW-DF2. Only bare C atoms and chains become graphite, so any other fragments can jam the face, and delay that by over 100 K. Near or below the simulated amounts of Cl*, DFT's layers rebuild the face or react, so their saturation is unsure, and a real face may go on reacting.", "rev-vdW-DF2": 748.0, "optB88-vdW": 823.0}, {"member": "Co2(CO)8", "note": "None up to 923 K in rev-vdW-DF2, r²SCAN+rVV10, optB88-vdW and RPBE. Any metal from the precursor by itself grows at this compound face's rates, though it would soon cover the face, so such growth may be false. The precursor's carbon has no sink in the model's main runs, so any that stays shuts the face, and limits the growth by assumption. A lack of deposition by the precursor alone, or a window's upper end, is therefore no sign that it's stable. In the other limit, if its carbon can also become graphite with no barrier, which may be too easy, the precursor alone first goes on depositing at 275 °C in rev-vdW-DF2. Only bare C atoms and chains become graphite, so any other fragments can jam the face, and delay that by over 100 K."}, {"member": "CoCp(CO)2", "note": "None up to 923 K in RPBE. Perhaps lower in rev-vdW-DF2, r²SCAN+rVV10 and optB88-vdW. Any metal from the precursor by itself grows at this compound face's rates, though it would soon cover the face, so such growth may be false. The precursor's carbon has no sink in the model's main runs, so any that stays shuts the face, and limits the growth by assumption. A lack of deposition by the precursor alone, or a window's upper end, is therefore no sign that it's stable. In the other limit, if its carbon can also become graphite with no barrier, which may be too easy, the precursor alone first goes on depositing at 375 °C in rev-vdW-DF2. Only bare C atoms and chains become graphite, so any other fragments can jam the face, and delay that by over 100 K.", "rev-vdW-DF2": 323.0, "optB88-vdW": 323.0}]}, {"quantity": "the lowest temperature at which the precursor by itself goes on depositing if its carbon can also become graphite with no barrier, in K", "methods_and_checks": ["Our own mean-field simulations of thermal ALD on one face of the film, every 25 °C from 50 to 650 °C, with rate constants from plane-wave DFT: rev-vdW-DF2's structures and vibrations, and each functional's single points. Doses are 10 Pa of the precursor for 2 s and 100 Pa of each co-reactant for 10 s. optB88-vdW is close kin to rev-vdW-DF2, and RPBE has no dispersion, which can give a molecule a false barrier to landing. The model has only the film's own surface and buries free carbon only where a quantity says so, so it can miss the decomposition that ends a real window. It assumes that by-products never return, so that an uphill cycle can run, that a dose of Si or B limits itself, and that just one layer of a compound film can react in a cycle, and mixes freely. It also assumes that H and a co-reactant's own species don't crowd the precursor's, though in DFT's layers they do. Many windows rest on that, so a note gives rev-vdW-DF2's value with shared crowding where it differs. Each cycle has its own list of steps, whose choice can change a carbon-bearing precursor's growth hundreds of times, and decide whether there is any. A full layer can jam, since a step's products need their whole size in it, which can give a false lack of growth. Growth can be very sensitive to those sizes: making one residue 7% smaller cut one cycle's a hundredfold, and giving fragments that differ only in H their own sizes, in place of one, moved some onsets by over 200 K, in several functionals alike. Growth counts as the film's where it's near its composition, the precursor doesn't go on depositing with its residues, and no one foreign solid stays favoured, with over one atom a nm² of its foreign elements on the face, through all the doses (in unlimited growth, the precursor's) of the last cycle, or of most of the last ones where they swing. One usually is after some dose, so a real film may be impure. Growth doesn't count as self-limited where a longer dose of the precursor, or of a co-reactant with Al or Zn, was found to raise the deposit steeply, to several layers. All four functionals put every checked deposition from a halide, a carbonyl or RuO4 too far uphill, by about half of its enthalpy's mean size, so a lack of growth, or etching, may be false even where they agree. This model missed our pass mark against published processes (70% of each outcome right, and temperatures within 50 K, better than guessing their median and 75% in order). So did an earlier version, whose cases guided its changes. It ran at its own doses, on flat faces, and is fitted to no case, but wasn't built blind to any. Growth counted, self-limited or not, at any temperature that the paper tried, unless one foreign solid stayed favoured. The figures are rev-vdW-DF2's. Its new cases are too few for a pass. Of 6 processes that grew the metal, it grew it in 3, but all of those are just old cases with one more dose. In 6 that grew an oxide or a nitride, it grew no metal, but nothing else either. For 7 precursors, its temperatures of decomposition were a mean 219 K from the published ones (42% of the absolute temperature; +162 K with its sign), or 120 K (23%; +40 K) if their carbon can become graphite, against 85 K for guessing their median. Many of the published ones are only upper bounds, and one is disputed. On the old cases, which are no test of the changes, it grew the metal in 19 of the 24 that did (RPBE in 4, and rev-vdW-DF2 in 2 if every adsorbate crowds every other), and wrongly in 3 of the 11 that didn't. It was off by 78 K (16%; +58 K) in 18 lowest reported temperatures of growth, against 47 K for guessing, and by 267 K (50%; +255 K) in 8 of decomposition, or 126 K (24%; +37 K) with graphite, against 86 K. Temperatures outside 50 to 650 °C count as those ends, and without graphite 9 of the 15 precursors didn't decompose below 650 °C. Most of the processes that grew the metal burn the ligands of Ru, Rh or Ir, and none confirms the model's growth from a chloride, or of a silicide or an aluminide. The model also missed our pass mark on published processes for Co, Cu, Ni, Pt, W and four nitrides, with no silicide or aluminide among them. They were listed beforehand, but the model was then changed after runs on closely related cycles, and a few weren't calculated. In rev-vdW-DF2 it grew the metal in 13 of 15 that did (7 if every adsorbate crowds every other, and 4 in RPBE), though two of those were only a Cu precursor's own decomposition. The count stayed at 13 until more of nitrogen's steps were added, which made it 14, but that came after these results had been seen, so the gain is no test. It grew the metal in just 2 of 12 more that had been set aside as poorer tests. It grew a conducting nitride in 2 of 10 that did, and only from 450 °C. Of 28 that gave an oxide, another nitride or nothing, it wrongly grew the conductor in 11 (4 with that crowding), and nothing in 14. With O₂ or O₃ as the only co-reactant, all 12 processes of Co, Cu, Ni and W really gave oxides, but it gave the metal in 7. It was off by a mean 122 K (23% of the absolute temperature; +89 K with its sign) in 11 lowest reported temperatures of growth, most of all on the nitrides, against 79 K for guessing their median. In 11 temperatures of decomposition, many only bounds and none on Cu or Ni, it was off by 264 K (51%; +264 K), or 135 K (26%; +84 K) with graphite, against 66 K. Those figures count as 650 °C the 2 that didn't grow below that, and the 7 that didn't decompose (1 with graphite)."], "members": [{"member": "Co(CH2CHCH2)(CO)3", "note": "No temperature can be given in RPBE. With shared crowding, 548 K. Any metal from the precursor by itself grows at this compound face's rates, though it would soon cover the face, so such growth may be false. The precursor's carbon has no sink in the model's main runs, so any that stays shuts the face, and limits the growth by assumption. A lack of deposition by the precursor alone, or a window's upper end, is therefore no sign that it's stable. Only bare C atoms and chains become graphite, so any other fragments can jam the face, and delay that by over 100 K.", "rev-vdW-DF2": 523.0, "r²SCAN+rVV10": 498.0, "optB88-vdW": 573.0}, {"member": "Co(CO)3(NO)", "note": "No temperature can be given in rev-vdW-DF2, r²SCAN+rVV10, optB88-vdW and RPBE. The precursor's carbon has no sink in the model's main runs, so any that stays shuts the face, and limits the growth by assumption. A lack of deposition by the precursor alone, or a window's upper end, is therefore no sign that it's stable. In the other limit, if its carbon can also become graphite with no barrier, which may be too easy, the precursor alone still stops up to 650 °C in rev-vdW-DF2. Other residues, or fragments that don't reach bare C, can still shut the face, so that is no sign of stability either. Near or below the simulated amounts of N* and O*, DFT's layers rebuild the face or react, so their saturation is unsure, and a real face may go on reacting."}, {"member": "Co(EtCp)2", "note": "No temperature can be given in RPBE. With shared crowding, none. Any metal from the precursor by itself grows at this compound face's rates, though it would soon cover the face, so such growth may be false. The precursor's carbon has no sink in the model's main runs, so any that stays shuts the face, and limits the growth by assumption. A lack of deposition by the precursor alone, or a window's upper end, is therefore no sign that it's stable. Only bare C atoms and chains become graphite, so any other fragments can jam the face, and delay that by over 100 K.", "optB88-vdW": 573.0}, {"member": "Co(Me-amd)2", "note": "With shared crowding, 573 K. Any metal from the precursor by itself grows at this compound face's rates, though it would soon cover the face, so such growth may be false. As the precursor lands, a ligand already lets go of much of its hold on the metal, so its binding includes that, and its first barriers aren't those of the whole molecule. Whether a search finds such a form is partly chance, and can make similar precursors' binding differ by over 2 eV. The precursor's carbon has no sink in the model's main runs, so any that stays shuts the face, and limits the growth by assumption. A lack of deposition by the precursor alone, or a window's upper end, is therefore no sign that it's stable. Only bare C atoms and chains become graphite, so any other fragments can jam the face, and delay that by over 100 K. Each functional takes free Co(Me-amd)2 at its own lowest spin, with 1 unpaired electron in rev-vdW-DF2, but 3 in r²SCAN+rVV10. On the face they all began from rev-vdW-DF2's spin, so one that favours another may bind it too weakly, by up to several tenths of an eV.", "rev-vdW-DF2": 523.0, "r²SCAN+rVV10": 448.0, "optB88-vdW": 548.0, "RPBE": 748.0}, {"member": "Co(acac)2", "note": "No temperature can be given in rev-vdW-DF2, r²SCAN+rVV10, optB88-vdW and RPBE. With shared crowding, 798 K. Any metal from the precursor by itself grows at this compound face's rates, though it would soon cover the face, so such growth may be false. The precursor's carbon has no sink in the model's main runs, so any that stays shuts the face, and limits the growth by assumption. A lack of deposition by the precursor alone, or a window's upper end, is therefore no sign that it's stable. In the other limit, if its carbon can also become graphite with no barrier, which may be too easy, the precursor alone still stops up to 650 °C in rev-vdW-DF2. Other residues, or fragments that don't reach bare C, can still shut the face, so that is no sign of stability either. Each functional takes free Co(acac)2 at its own lowest spin, with 1 unpaired electron in rev-vdW-DF2, but 3 in r²SCAN+rVV10. On the face they all began from rev-vdW-DF2's spin, so one that favours another may bind it too weakly, by up to several tenths of an eV. Near or below the simulated amounts of O*, DFT's layers rebuild the face or react, so their saturation is unsure, and a real face may go on reacting."}, {"member": "Co(acac)3", "note": "No temperature can be given in rev-vdW-DF2, r²SCAN+rVV10, optB88-vdW and RPBE. Any metal from the precursor by itself grows at this compound face's rates, though it would soon cover the face, so such growth may be false. The precursor's carbon has no sink in the model's main runs, so any that stays shuts the face, and limits the growth by assumption. A lack of deposition by the precursor alone, or a window's upper end, is therefore no sign that it's stable. In the other limit, if its carbon can also become graphite with no barrier, which may be too easy, the precursor alone still stops up to 650 °C in rev-vdW-DF2. Other residues, or fragments that don't reach bare C, can still shut the face, so that is no sign of stability either."}, {"member": "Co(iPr-amd)2", "note": "No temperature can be given in RPBE. Any metal from the precursor by itself grows at this compound face's rates, though it would soon cover the face, so such growth may be false. As the precursor lands, a ligand already lets go of much of its hold on the metal, so its binding includes that, and its first barriers aren't those of the whole molecule. Whether a search finds such a form is partly chance, and can make similar precursors' binding differ by over 2 eV. The precursor's carbon has no sink in the model's main runs, so any that stays shuts the face, and limits the growth by assumption. A lack of deposition by the precursor alone, or a window's upper end, is therefore no sign that it's stable. Only bare C atoms and chains become graphite, so any other fragments can jam the face, and delay that by over 100 K. Each functional takes free Co(iPr-amd)2 at its own lowest spin, with 1 unpaired electron in rev-vdW-DF2, but 3 in r²SCAN+rVV10 and 3 in RPBE. On the face they all began from rev-vdW-DF2's spin, so one that favours another may bind it too weakly, by up to several tenths of an eV. Near or below the simulated amounts of N*, DFT's layers rebuild the face or react, so their saturation is unsure, and a real face may go on reacting.", "rev-vdW-DF2": 523.0, "optB88-vdW": 548.0}, {"member": "Co(iPr-dad)2", "note": "No temperature can be given in rev-vdW-DF2, r²SCAN+rVV10 and RPBE. Any metal from the precursor by itself grows at this compound face's rates, though it would soon cover the face, so such growth may be false. The precursor's carbon has no sink in the model's main runs, so any that stays shuts the face, and limits the growth by assumption. A lack of deposition by the precursor alone, or a window's upper end, is therefore no sign that it's stable. In the other limit, if its carbon can also become graphite with no barrier, which may be too easy, the precursor alone still stops up to 650 °C in rev-vdW-DF2. Other residues, or fragments that don't reach bare C, can still shut the face, so that is no sign of stability either.", "optB88-vdW": 873.0}, {"member": "Co(tmeda)Cl2", "note": "Any metal from the precursor by itself grows at this compound face's rates, though it would soon cover the face, so such growth may be false. As the precursor lands, a ligand already lets go of much of its hold on the metal, so its binding includes that, and its first barriers aren't those of the whole molecule. Whether a search finds such a form is partly chance, and can make similar precursors' binding differ by over 2 eV. The precursor's carbon has no sink in the model's main runs, so any that stays shuts the face, and limits the growth by assumption. A lack of deposition by the precursor alone, or a window's upper end, is therefore no sign that it's stable. In the other limit, if its carbon can also become graphite with no barrier, which may be too easy, the precursor alone first goes on depositing at 450 °C in rev-vdW-DF2. Only bare C atoms and chains become graphite, so any other fragments can jam the face, and delay that by over 100 K. Near or below the simulated amounts of Cl*, DFT's layers rebuild the face or react, so their saturation is unsure, and a real face may go on reacting.", "r²SCAN+rVV10": 748.0, "optB88-vdW": 773.0, "RPBE": 798.0}, {"member": "Co2(CO)8", "note": "Any metal from the precursor by itself grows at this compound face's rates, though it would soon cover the face, so such growth may be false. The precursor's carbon has no sink in the model's main runs, so any that stays shuts the face, and limits the growth by assumption. A lack of deposition by the precursor alone, or a window's upper end, is therefore no sign that it's stable. In the other limit, if its carbon can also become graphite with no barrier, which may be too easy, the precursor alone first goes on depositing at 275 °C in rev-vdW-DF2. Only bare C atoms and chains become graphite, so any other fragments can jam the face, and delay that by over 100 K.", "rev-vdW-DF2": 548.0, "r²SCAN+rVV10": 473.0, "optB88-vdW": 548.0, "RPBE": 548.0}, {"member": "CoCp(CO)2", "note": "No temperature can be given in RPBE. With shared crowding, 673 K. Any metal from the precursor by itself grows at this compound face's rates, though it would soon cover the face, so such growth may be false. The precursor's carbon has no sink in the model's main runs, so any that stays shuts the face, and limits the growth by assumption. A lack of deposition by the precursor alone, or a window's upper end, is therefore no sign that it's stable. In the other limit, if its carbon can also become graphite with no barrier, which may be too easy, the precursor alone first goes on depositing at 375 °C in rev-vdW-DF2. Only bare C atoms and chains become graphite, so any other fragments can jam the face, and delay that by over 100 K.", "rev-vdW-DF2": 648.0}]}, {"quantity": "the width of the film's window of self-limited growth up to 400 °C, in K (25 for each temperature in it)", "methods_and_checks": ["Our own mean-field simulations of thermal ALD on one face of the film, every 25 °C from 50 to 650 °C, with rate constants from plane-wave DFT: rev-vdW-DF2's structures and vibrations, and each functional's single points. Doses are 10 Pa of the precursor for 2 s and 100 Pa of each co-reactant for 10 s. optB88-vdW is close kin to rev-vdW-DF2, and RPBE has no dispersion, which can give a molecule a false barrier to landing. The model has only the film's own surface and buries free carbon only where a quantity says so, so it can miss the decomposition that ends a real window. It assumes that by-products never return, so that an uphill cycle can run, that a dose of Si or B limits itself, and that just one layer of a compound film can react in a cycle, and mixes freely. It also assumes that H and a co-reactant's own species don't crowd the precursor's, though in DFT's layers they do. Many windows rest on that, so a note gives rev-vdW-DF2's value with shared crowding where it differs. Each cycle has its own list of steps, whose choice can change a carbon-bearing precursor's growth hundreds of times, and decide whether there is any. A full layer can jam, since a step's products need their whole size in it, which can give a false lack of growth. Growth can be very sensitive to those sizes: making one residue 7% smaller cut one cycle's a hundredfold, and giving fragments that differ only in H their own sizes, in place of one, moved some onsets by over 200 K, in several functionals alike. Growth counts as the film's where it's near its composition, the precursor doesn't go on depositing with its residues, and no one foreign solid stays favoured, with over one atom a nm² of its foreign elements on the face, through all the doses (in unlimited growth, the precursor's) of the last cycle, or of most of the last ones where they swing. One usually is after some dose, so a real film may be impure. Growth doesn't count as self-limited where a longer dose of the precursor, or of a co-reactant with Al or Zn, was found to raise the deposit steeply, to several layers. All four functionals put every checked deposition from a halide, a carbonyl or RuO4 too far uphill, by about half of its enthalpy's mean size, so a lack of growth, or etching, may be false even where they agree. This model missed our pass mark against published processes (70% of each outcome right, and temperatures within 50 K, better than guessing their median and 75% in order). So did an earlier version, whose cases guided its changes. It ran at its own doses, on flat faces, and is fitted to no case, but wasn't built blind to any. Growth counted, self-limited or not, at any temperature that the paper tried, unless one foreign solid stayed favoured. The figures are rev-vdW-DF2's. Its new cases are too few for a pass. Of 6 processes that grew the metal, it grew it in 3, but all of those are just old cases with one more dose. In 6 that grew an oxide or a nitride, it grew no metal, but nothing else either. For 7 precursors, its temperatures of decomposition were a mean 219 K from the published ones (42% of the absolute temperature; +162 K with its sign), or 120 K (23%; +40 K) if their carbon can become graphite, against 85 K for guessing their median. Many of the published ones are only upper bounds, and one is disputed. On the old cases, which are no test of the changes, it grew the metal in 19 of the 24 that did (RPBE in 4, and rev-vdW-DF2 in 2 if every adsorbate crowds every other), and wrongly in 3 of the 11 that didn't. It was off by 78 K (16%; +58 K) in 18 lowest reported temperatures of growth, against 47 K for guessing, and by 267 K (50%; +255 K) in 8 of decomposition, or 126 K (24%; +37 K) with graphite, against 86 K. Temperatures outside 50 to 650 °C count as those ends, and without graphite 9 of the 15 precursors didn't decompose below 650 °C. Most of the processes that grew the metal burn the ligands of Ru, Rh or Ir, and none confirms the model's growth from a chloride, or of a silicide or an aluminide. The model also missed our pass mark on published processes for Co, Cu, Ni, Pt, W and four nitrides, with no silicide or aluminide among them. They were listed beforehand, but the model was then changed after runs on closely related cycles, and a few weren't calculated. In rev-vdW-DF2 it grew the metal in 13 of 15 that did (7 if every adsorbate crowds every other, and 4 in RPBE), though two of those were only a Cu precursor's own decomposition. The count stayed at 13 until more of nitrogen's steps were added, which made it 14, but that came after these results had been seen, so the gain is no test. It grew the metal in just 2 of 12 more that had been set aside as poorer tests. It grew a conducting nitride in 2 of 10 that did, and only from 450 °C. Of 28 that gave an oxide, another nitride or nothing, it wrongly grew the conductor in 11 (4 with that crowding), and nothing in 14. With O₂ or O₃ as the only co-reactant, all 12 processes of Co, Cu, Ni and W really gave oxides, but it gave the metal in 7. It was off by a mean 122 K (23% of the absolute temperature; +89 K with its sign) in 11 lowest reported temperatures of growth, most of all on the nitrides, against 79 K for guessing their median. In 11 temperatures of decomposition, many only bounds and none on Cu or Ni, it was off by 264 K (51%; +264 K), or 135 K (26%; +84 K) with graphite, against 66 K. Those figures count as 650 °C the 2 that didn't grow below that, and the 7 that didn't decompose (1 with graphite)."], "members": [{"member": "Co(CH2CHCH2)(CO)3", "note": "Any metal from the precursor by itself grows at this compound face's rates, though it would soon cover the face, so such growth may be false. The precursor's carbon has no sink in the model's main runs, so any that stays shuts the face, and limits the growth by assumption. A lack of deposition by the precursor alone, or a window's upper end, is therefore no sign that it's stable. Only bare C atoms and chains become graphite, so any other fragments can jam the face, and delay that by over 100 K. In rev-vdW-DF2 at 400 °C a dose converts or removes nearly all of the main solid in the one layer within reach, so with a deeper reach it might go on.", "rev-vdW-DF2": 0.0, "r²SCAN+rVV10": 0.0, "optB88-vdW": 0.0, "RPBE": 0.0}, {"member": "Co(CO)3(NO)", "note": "The precursor's carbon has no sink in the model's main runs, so any that stays shuts the face, and limits the growth by assumption. A lack of deposition by the precursor alone, or a window's upper end, is therefore no sign that it's stable. In the other limit, if its carbon can also become graphite with no barrier, which may be too easy, the precursor alone still stops up to 650 °C in rev-vdW-DF2. Other residues, or fragments that don't reach bare C, can still shut the face, so that is no sign of stability either. Near or below the simulated amounts of N* and O*, DFT's layers rebuild the face or react, so their saturation is unsure, and a real face may go on reacting.", "rev-vdW-DF2": 0.0, "r²SCAN+rVV10": 0.0, "optB88-vdW": 0.0, "RPBE": 0.0}, {"member": "Co(EtCp)2", "note": "Any metal from the precursor by itself grows at this compound face's rates, though it would soon cover the face, so such growth may be false. The precursor's carbon has no sink in the model's main runs, so any that stays shuts the face, and limits the growth by assumption. A lack of deposition by the precursor alone, or a window's upper end, is therefore no sign that it's stable. Only bare C atoms and chains become graphite, so any other fragments can jam the face, and delay that by over 100 K.", "rev-vdW-DF2": 0.0, "r²SCAN+rVV10": 0.0, "optB88-vdW": 0.0, "RPBE": 0.0}, {"member": "Co(Me-amd)2", "note": "With shared crowding, 0 K. At 300 °C rev-vdW-DF2 favours solid C after Co(Me-amd)2, by 1.13 eV an atom. The model keeps such atoms on top, for another dose to remove, so a real film may be less pure, or that solid. Any metal from the precursor by itself grows at this compound face's rates, though it would soon cover the face, so such growth may be false. As the precursor lands, a ligand already lets go of much of its hold on the metal, so its binding includes that, and its first barriers aren't those of the whole molecule. Whether a search finds such a form is partly chance, and can make similar precursors' binding differ by over 2 eV. The precursor's carbon has no sink in the model's main runs, so any that stays shuts the face, and limits the growth by assumption. A lack of deposition by the precursor alone, or a window's upper end, is therefore no sign that it's stable. Only bare C atoms and chains become graphite, so any other fragments can jam the face, and delay that by over 100 K. Each functional takes free Co(Me-amd)2 at its own lowest spin, with 1 unpaired electron in rev-vdW-DF2, but 3 in r²SCAN+rVV10. On the face they all began from rev-vdW-DF2's spin, so one that favours another may bind it too weakly, by up to several tenths of an eV. In rev-vdW-DF2 at 150 to 400 °C a dose converts or removes nearly all of the main solid in the one layer within reach, so with a deeper reach it might go on.", "rev-vdW-DF2": 50.0, "r²SCAN+rVV10": 0.0, "RPBE": 100.0}, {"member": "Co(acac)2", "note": "Any metal from the precursor by itself grows at this compound face's rates, though it would soon cover the face, so such growth may be false. The precursor's carbon has no sink in the model's main runs, so any that stays shuts the face, and limits the growth by assumption. A lack of deposition by the precursor alone, or a window's upper end, is therefore no sign that it's stable. In the other limit, if its carbon can also become graphite with no barrier, which may be too easy, the precursor alone still stops up to 650 °C in rev-vdW-DF2. Other residues, or fragments that don't reach bare C, can still shut the face, so that is no sign of stability either. Each functional takes free Co(acac)2 at its own lowest spin, with 1 unpaired electron in rev-vdW-DF2, but 3 in r²SCAN+rVV10. On the face they all began from rev-vdW-DF2's spin, so one that favours another may bind it too weakly, by up to several tenths of an eV. Near or below the simulated amounts of O*, DFT's layers rebuild the face or react, so their saturation is unsure, and a real face may go on reacting.", "rev-vdW-DF2": 0.0, "r²SCAN+rVV10": 0.0, "optB88-vdW": 0.0, "RPBE": 0.0}, {"member": "Co(acac)3", "note": "Any metal from the precursor by itself grows at this compound face's rates, though it would soon cover the face, so such growth may be false. The precursor's carbon has no sink in the model's main runs, so any that stays shuts the face, and limits the growth by assumption. A lack of deposition by the precursor alone, or a window's upper end, is therefore no sign that it's stable. In the other limit, if its carbon can also become graphite with no barrier, which may be too easy, the precursor alone still stops up to 650 °C in rev-vdW-DF2. Other residues, or fragments that don't reach bare C, can still shut the face, so that is no sign of stability either.", "rev-vdW-DF2": 0.0, "r²SCAN+rVV10": 0.0, "optB88-vdW": 0.0, "RPBE": 0.0}, {"member": "Co(iPr-amd)2", "note": "Any metal from the precursor by itself grows at this compound face's rates, though it would soon cover the face, so such growth may be false. As the precursor lands, a ligand already lets go of much of its hold on the metal, so its binding includes that, and its first barriers aren't those of the whole molecule. Whether a search finds such a form is partly chance, and can make similar precursors' binding differ by over 2 eV. The precursor's carbon has no sink in the model's main runs, so any that stays shuts the face, and limits the growth by assumption. A lack of deposition by the precursor alone, or a window's upper end, is therefore no sign that it's stable. Only bare C atoms and chains become graphite, so any other fragments can jam the face, and delay that by over 100 K. Each functional takes free Co(iPr-amd)2 at its own lowest spin, with 1 unpaired electron in rev-vdW-DF2, but 3 in r²SCAN+rVV10 and 3 in RPBE. On the face they all began from rev-vdW-DF2's spin, so one that favours another may bind it too weakly, by up to several tenths of an eV. Only thresholds tell the two apart, so it may still rise in step with the dose. At 300 °C in optB88-vdW the cycles don't settle, but swing, and their mean is given. Such swings need the model's uniform layer, and may not be real. Near or below the simulated amounts of N*, DFT's layers rebuild the face or react, so their saturation is unsure, and a real face may go on reacting.", "rev-vdW-DF2": 0.0, "r²SCAN+rVV10": 0.0, "optB88-vdW": 0.0, "RPBE": 0.0}, {"member": "Co(iPr-dad)2", "note": "Any metal from the precursor by itself grows at this compound face's rates, though it would soon cover the face, so such growth may be false. The precursor's carbon has no sink in the model's main runs, so any that stays shuts the face, and limits the growth by assumption. A lack of deposition by the precursor alone, or a window's upper end, is therefore no sign that it's stable. In the other limit, if its carbon can also become graphite with no barrier, which may be too easy, the precursor alone still stops up to 650 °C in rev-vdW-DF2. Other residues, or fragments that don't reach bare C, can still shut the face, so that is no sign of stability either.", "rev-vdW-DF2": 0.0, "r²SCAN+rVV10": 0.0, "optB88-vdW": 0.0, "RPBE": 0.0}, {"member": "Co(tmeda)Cl2", "note": "With shared crowding, 150 K. Any metal from the precursor by itself grows at this compound face's rates, though it would soon cover the face, so such growth may be false. As the precursor lands, a ligand already lets go of much of its hold on the metal, so its binding includes that, and its first barriers aren't those of the whole molecule. Whether a search finds such a form is partly chance, and can make similar precursors' binding differ by over 2 eV. The precursor's carbon has no sink in the model's main runs, so any that stays shuts the face, and limits the growth by assumption. A lack of deposition by the precursor alone, or a window's upper end, is therefore no sign that it's stable. In the other limit, if its carbon can also become graphite with no barrier, which may be too easy, the precursor alone first goes on depositing at 450 °C in rev-vdW-DF2. Only bare C atoms and chains become graphite, so any other fragments can jam the face, and delay that by over 100 K. In rev-vdW-DF2 at 150 to 400 °C a dose converts or removes nearly all of the main solid in the one layer within reach, so with a deeper reach it might go on. Near or below the simulated amounts of Cl*, DFT's layers rebuild the face or react, so their saturation is unsure, and a real face may go on reacting."}, {"member": "Co2(CO)8", "note": "Any metal from the precursor by itself grows at this compound face's rates, though it would soon cover the face, so such growth may be false. The precursor's carbon has no sink in the model's main runs, so any that stays shuts the face, and limits the growth by assumption. A lack of deposition by the precursor alone, or a window's upper end, is therefore no sign that it's stable. In the other limit, if its carbon can also become graphite with no barrier, which may be too easy, the precursor alone first goes on depositing at 275 °C in rev-vdW-DF2. Only bare C atoms and chains become graphite, so any other fragments can jam the face, and delay that by over 100 K. In rev-vdW-DF2 at 375 °C a dose converts or removes nearly all of the main solid in the one layer within reach, so with a deeper reach it might go on.", "rev-vdW-DF2": 0.0, "r²SCAN+rVV10": 0.0, "optB88-vdW": 0.0}, {"member": "CoCl2", "note": "With shared crowding, 125 K. At 200 °C rev-vdW-DF2 favours solid CoCl2 after CoCl2, by 0.10 eV an atom. The model keeps such atoms on top, for another dose to remove, so a real film may be less pure, or that solid. For this halide the functionals may err downhill. rev-vdW-DF2's enthalpy of 1/2 [CoCl2]2(g) → Co(s) + Cl2(g) at 25 °C is 0.99 eV, 40% under ωB97M-V's 1.66 (which uses the metal's measured sublimation), and optB88-vdW's is near it. So their growth, above all by the precursor alone, may be false or begin too cold. Any metal from the precursor by itself grows at this compound face's rates, though it would soon cover the face, so such growth may be false. The model doesn't let it, so any growth there may be false. Growth counts as self-limited at 650 °C in r²SCAN+rVV10, though it's unlimited at a lower temperature. Only thresholds tell the two apart, so it may still rise in step with the dose. In rev-vdW-DF2 at 125 to 400 °C a dose converts or removes nearly all of the main solid in the one layer within reach, so with a deeper reach it might go on. Near or below the simulated amounts of Cl*, DFT's layers rebuild the face or react, so their saturation is unsure, and a real face may go on reacting.", "rev-vdW-DF2": 150.0, "r²SCAN+rVV10": 150.0, "optB88-vdW": 150.0, "RPBE": 200.0}, {"member": "CoCp(CO)2", "note": "Any metal from the precursor by itself grows at this compound face's rates, though it would soon cover the face, so such growth may be false. The precursor's carbon has no sink in the model's main runs, so any that stays shuts the face, and limits the growth by assumption. A lack of deposition by the precursor alone, or a window's upper end, is therefore no sign that it's stable. In the other limit, if its carbon can also become graphite with no barrier, which may be too easy, the precursor alone first goes on depositing at 375 °C in rev-vdW-DF2. Only bare C atoms and chains become graphite, so any other fragments can jam the face, and delay that by over 100 K.", "rev-vdW-DF2": 0.0, "r²SCAN+rVV10": 0.0, "optB88-vdW": 0.0, "RPBE": 0.0}, {"member": "CoH(PF3)4", "note": "Any metal from the precursor by itself grows at this compound face's rates, though it would soon cover the face, so such growth may be false. Growth counts as self-limited at 425 to 600 °C in optB88-vdW, though it's unlimited at a lower temperature. Only thresholds tell the two apart, so it may still rise in step with the dose.", "rev-vdW-DF2": 0.0, "r²SCAN+rVV10": 0.0, "optB88-vdW": 0.0, "RPBE": 0.0}]}]}